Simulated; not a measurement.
{"series": "Adsorption of NHx on amorphous Al₂O₃ with 7.2 OH per nm²", "what_changes": "the number of H", "about": "These values are gathered from the members' own records, and the series may have further members that aren't given here. A pair of members is compared in the methods that have both. The methods disagree on it if two put it in opposite orders, each by more than any stated margin, and it's otherwise too close to tell if one is within that margin. Signs are counted likewise. A percentage is null where the mean size is within the margin. Agreement between methods doesn't show that they're right.", "quantities": [{"quantity": "adsorption energy, in eV", "methods_and_checks": ["Plane-wave PAW DFT, with one adsorbate in a periodic slab's cell. A learned potential proposed the poses, r²SCAN+rVV10 relaxed the best, and the other functionals took its lowest structure, which they relaxed again on metals and left as it was elsewhere, so another form may be lower in them. Each value is for the lowest structure found in which the adsorbate stays whole, counted from the clean slab and the free adsorbate, and is negative for binding. A member that reacted in every start, or in effect in its lowest structure, is missing. Reactions weren't searched for and no barrier was calculated, so a member with no remark on a lower product may be only metastable too. Members can also differ in their cell, as each one's coverage shows, and unlike surfaces in their slab's thickness and in how fully they're ended."], "members": [{"member": "N", "note": "0.9 per nm²; N bonded to the surface's Al at 1.87 Å, with 2 Al–O bonds of the slab opened, reaching below the outermost atoms; counted from a metastable form of the clean slab; the search also met a lower product of a reaction, at -2.18 eV in r²SCAN+rVV10; its class is unchecked against measurements", "r²SCAN+rVV10": -0.99, "rev-vdW-DF2": -1.34, "RPBE-D3": -1.14, "HSE06-D3": -1.1, "ωB97M-V": -0.91}, {"member": "NH", "note": "0.9 per nm²; N bonded to the surface's Al at 1.89 Å, with 2 Al–O bonds of the slab opened, reaching below the outermost atoms; counted from a metastable form of the clean slab; the search also met a lower product of a reaction, at -2.12 eV in r²SCAN+rVV10; its class is unchecked against measurements", "r²SCAN+rVV10": -1.3, "rev-vdW-DF2": -1.63, "RPBE-D3": -1.42, "HSE06-D3": -1.32, "ωB97M-V": -1.39}, {"member": "NH2", "note": "0.9 per nm²; N bonded to the surface's Al at 2.00 Å; counted from a metastable form of the clean slab; its class is unchecked against measurements", "r²SCAN+rVV10": -1.07, "rev-vdW-DF2": -1.06, "RPBE-D3": -0.96, "HSE06-D3": -0.97, "ωB97M-V": -0.98}, {"member": "NH3", "note": "0.9 per nm²; N bonded to the surface's Al at 2.04 Å; counted from a metastable form of the clean slab; its class is unchecked against measurements", "r²SCAN+rVV10": -1.23, "rev-vdW-DF2": -1.14, "RPBE-D3": -1.1, "HSE06-D3": -1.18, "ωB97M-V": -1.22}], "agreement": {"margin": 0.05, "all methods": {"on_each_member's_sign": {"agree": 4, "disagree": 0}, "on_each_pair's_order": {"agree": 4, "disagree": 2}}, "rev-vdW-DF2 against r²SCAN+rVV10": {"on_each_member's_sign": {"agree": 4, "disagree": 0}, "on_each_pair's_order": {"agree": 4, "disagree": 2}, "mean_difference": -0.145, "mean_absolute_difference_as_percent_of_the_mean_size": 17.0, "mean_absolute_difference_in_changes_between_members_as_percent_of_their_mean_size": 152.3}, "RPBE-D3 against r²SCAN+rVV10": {"on_each_member's_sign": {"agree": 4, "disagree": 0}, "on_each_pair's_order": {"agree": 4, "disagree": 1, "too_close_to_tell": 1}, "mean_difference": -0.0075, "mean_absolute_difference_as_percent_of_the_mean_size": 11.1, "mean_absolute_difference_in_changes_between_members_as_percent_of_their_mean_size": 98.2}, "HSE06-D3 against r²SCAN+rVV10": {"on_each_member's_sign": {"agree": 4, "disagree": 0}, "on_each_pair's_order": {"agree": 5, "disagree": 1}, "mean_difference": 0.005, "mean_absolute_difference_as_percent_of_the_mean_size": 6.1, "mean_absolute_difference_in_changes_between_members_as_percent_of_their_mean_size": 64.2}, "ωB97M-V against r²SCAN+rVV10": {"on_each_member's_sign": {"agree": 4, "disagree": 0}, "on_each_pair's_order": {"agree": 6, "disagree": 0}, "mean_difference": 0.0225, "mean_absolute_difference_as_percent_of_the_mean_size": 5.9, "mean_absolute_difference_in_changes_between_members_as_percent_of_their_mean_size": 56.0}}}]}